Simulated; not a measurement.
{"material": "P6₃mc InN(10-10) on P6₃mc AlN(10-10)", "family": "junctions of semiconductors and insulators", "design": {"substrate": "AlN", "film": "InN", "fit": 1}, "method": "One abrupt interface between two stoichiometric slabs in vacuum, at 0 K, with the film strained to the substrate. Indices are on the axes of each space group's standard setting. Each crystal was relaxed beforehand in r²SCAN+rVV10 in VASP. The learned potential PET-MAD ranked its faces and endings, and with D3 chose the arrangement, and but for magnetic metals and some other magnets set the film's thinning and inner displacements and each slab's far face, which DFT holds as they are. r²SCAN+rVV10 in our DFT code (PAW, 480 eV, dipole correction) relaxed up to 6 Å on each side of the interface, and the same atoms of each slab alone, for up to three pairs of endings. The values are those of the pair with the highest work of separation less the cost of its two cuts, which is the potential's less what the bare slabs gain in DFT. Band edges are those of the unstrained bulk crystals in HSE06, plus any spin–orbit shift from r²SCAN in VASP, lined up by the atoms' potentials in each slab's middle, and followed to the interface along any field there.", "check_against_measurements": {"summary": "The valence offsets were compared with published measurements on 103 pairs, whatever face was measured, and the conduction offsets on 40, many of them derived from measured gaps. They were 0.91 and 0.93 eV off (root mean square). Half of the valence offsets were within 0.38 eV, but 19 missed by over 1 eV, and the worst by 3.9 eV. Sorted afterwards, those with a face that is said to be made neutral by a partly filled plane, or with a warning of a field, did no better than predicting no change, and those with a gap of over 6 eV were about 1.2 eV off. The work and the dipole are unchecked. About a fifth of the library was added after this comparison: most of its magnets, ordered alloys and semimetals, every crystal of over 24 atoms, and those with Pr, Nd or a noble gas.", "properties": {"valence offset": {"bar": "missed, with a mean error in a change of 0.92 eV, against a bar of 0.35 and 1.76 for predicting no change", "least_change_taken_as_resolved": "0.95 eV"}, "conduction offset": {"bar": "missed, with a mean error in a change of 0.70 eV, against a bar of 0.35 and 1.42 for predicting no change", "least_change_taken_as_resolved": "0.95 eV"}}}, "warnings": ["Nothing tests how far the two crystals would react in time, or whether this interface could be grown. Other faces, endings or oxygen contents can give very different values."], "caution": "Some of these results are doubtful; see the notes after them.", "substrate": {"formula": "AlN", "space_group": "P6_3mc", "lattice_lengths_A": [3.102, 3.102, 4.972], "face": "(10-10)", "cells_in_the_ending": 1, "outer_planes_before_relaxing": "AlN, AlN at 0.9 Å, AlN at 2.7 Å", "on_the_relaxed_bare_face": "each element's outermost atom lies at a depth of 0.0 Å for N and 0.2 Å for Al", "hse06_gap_eV": 5.64, "r2scan_rvv10_gap_without_spin_orbit_coupling_eV": 4.88, "spin_orbit_coupling_included": false, "bare_ionisation_energy_eV": 6.85, "bare_electron_affinity_eV": 1.21}, "film": {"formula": "InN", "space_group": "P6_3mc", "lattice_lengths_A": [3.54, 3.54, 5.723], "face": "(10-10)", "cells_in_the_ending": 1, "outer_planes_before_relaxing": "InN, InN at 1.0 Å", "on_the_relaxed_bare_face": "each element's outermost atom lies at a depth of 0.0 Å for N and 0.3 Å for In", "note": "The lattice lengths are the unstrained crystal's, and the bare levels the strained film's.", "hse06_gap_eV": 0.68, "r2scan_rvv10_gap_without_spin_orbit_coupling_eV": 0.04, "spin_orbit_coupling_included": true, "bare_ionisation_energy_eV": 5.93, "bare_electron_affinity_eV": 5.24}, "fit": "3 cells of InN(10-10) on 4 of AlN(10-10), with [0001] along [1-21-3], in 61.7 Å² and 208 atoms; the film is strained by +4.5% and −2.9% in the plane and −0.4% along its normal", "values": {"valence_offset_eV": 1.24, "conduction_offset_eV": -3.72, "work_of_separation_J_per_m2": 1.92, "shortest_distance_across_A": 1.55, "interface_dipole_eV": 0.31, "alignment": "straddling (type I), with the lower conduction edge in InN and the higher valence edge in InN"}, "standard_errors": {}, "definitions": {"valence_offset_eV": "The film's valence edge less the substrate's.", "conduction_offset_eV": "The film's conduction edge less the substrate's.", "work_of_separation_J_per_m2": "The energy to part the interface into two relaxed slabs, with the film still strained.", "shortest_distance_across_A": "The shortest distance between an atom of the substrate and one of the film.", "interface_dipole_eV": "How far joining raises the film's levels against the substrate's, from where a common vacuum level puts them."}, "search": ["the learned potential PET-MAD, with D3's dispersion, relaxed 32 placings, and has a work of separation of 1.89 J/m² for this one", "AlN ends, before relaxing and in one cell of its face, in AlN, AlN at 0.9 Å, AlN at 2.7 Å", "InN ends, before relaxing and in one cell of its face, in InN, InN at 1.0 Å"], "other_endings": [], "bonding": "shortest distance across 1.55 Å (N–N, the film's atom first); contacts within 1.17 times their covalent radii and 0.7 Å of both atoms' shortest: N–N 1.6 per nm² at 1.55 Å, N–Al 4.9 per nm² at 1.83–1.91 Å, In–N 3.2 per nm² at 2.28–2.39 Å, In–Al 1.6 per nm² at 2.89 Å", "structure": {"cell_A": [[3.102, 4.972, 0.0], [-9.305, 4.972, 0.0], [0.0, 0.0, 56.0]], "symbols": "Al N Al N Al N Al N Al N Al N Al N Al N Al N Al N Al N Al N Al N Al N Al N Al N Al N Al N Al N Al N Al N Al N Al N Al N Al N Al N Al N Al N Al N Al N Al N Al N Al N Al N Al N Al N Al N Al N Al N Al N Al N Al N Al N Al N Al N Al N Al N Al N Al N Al N Al N Al N Al N Al N Al N Al N In N In N In N In N In N In N In N In N In N In N In N In N In N In N In N In N In N In N In N In N In N In N In N In N In N In N In N In N In N In N In N In N In N In N In N In N In N In N In N In N In N In N In N In N In N In N In N In N", "substrate_atoms": 112, "positions_from_the_learned_potential_A": [[-6.21, 4.84, 7.61], [-3.1, 8.06, 7.42], [-4.65, 7.48, 8.18], [-4.65, 5.58, 8.24], [-7.76, 4.95, 10.09], [-4.65, 8.04, 10.05], [-6.2, 7.46, 10.94], [-6.2, 5.56, 10.94], [-6.2, 4.96, 12.74], [-3.1, 8.04, 12.74], [-4.65, 7.45, 13.63], [-4.65, 5.55, 13.63], [-7.75, 4.96, 15.42], [-4.65, 8.04, 15.42], [-6.2, 7.45, 16.32], [-6.2, 5.55, 16.32], [-6.2, 4.96, 18.11], [-3.1, 8.04, 18.11], [-4.65, 7.45, 19.0], [-4.65, 5.55, 19.0], [-7.74, 4.96, 20.78], [-4.64, 8.03, 20.81], [-6.21, 7.44, 21.65], [-6.21, 5.56, 21.71], [-6.17, 4.99, 23.51], [-3.06, 8.09, 23.49], [-4.61, 7.34, 24.08], [-4.61, 5.57, 24.35], [-3.1, 4.84, 7.61], [-3.1, 3.09, 7.42], [-4.65, 2.5, 8.18], [-1.55, 5.58, 8.24], [-4.65, 4.95, 10.09], [-4.65, 3.06, 10.05], [-3.1, 7.46, 10.94], [-3.1, 5.56, 10.94], [-3.1, 4.96, 12.74], [-3.1, 3.07, 12.74], [-1.55, 7.45, 13.63], [-1.55, 5.55, 13.63], [-4.65, 4.96, 15.42], [-4.65, 3.07, 15.42], [-3.1, 7.45, 16.32], [-3.1, 5.55, 16.32], [-3.1, 4.96, 18.11], [-3.1, 3.07, 18.11], [-1.55, 7.45, 19.0], [-1.55, 5.55, 19.0], [-4.64, 4.98, 20.8], [-4.63, 3.09, 20.8], [-3.06, 7.45, 21.67], [-3.09, 5.57, 21.7], [-3.04, 4.99, 23.52], [-3.0, 3.11, 23.5], [-4.54, 2.65, 24.38], [-1.53, 5.7, 24.41], [-6.21, 9.81, 7.61], [-6.2, 8.06, 7.42], [1.55, 2.5, 8.18], [-7.76, 5.58, 8.24], [1.55, 4.95, 10.09], [1.55, 3.06, 10.05], [-0.0, 2.49, 10.94], [-0.0, 0.59, 10.94], [-6.2, 9.94, 12.74], [-6.2, 8.04, 12.74], [-7.75, 7.45, 13.63], [-7.75, 5.55, 13.63], [1.55, 4.96, 15.42], [1.55, 3.07, 15.42], [0.0, 2.48, 16.32], [0.0, 0.58, 16.32], [-6.2, 9.94, 18.11], [-6.2, 8.04, 18.11], [-7.75, 7.45, 19.0], [-7.75, 5.55, 19.0], [1.54, 4.97, 20.79], [1.54, 3.07, 20.8], [-0.01, 2.45, 21.68], [0.02, 0.56, 21.68], [-6.23, 9.9, 23.47], [-6.19, 8.02, 23.48], [1.52, 2.55, 24.37], [-7.76, 5.55, 24.46], [-0.0, 4.84, 7.61], [-0.0, 3.09, 7.42], [-1.55, 2.5, 8.18], [1.55, 5.58, 8.24], [-1.55, 4.95, 10.09], [-1.55, 3.06, 10.05], [-3.1, 2.49, 10.94], [-0.0, 5.56, 10.94], [-0.0, 4.96, 12.74], [-0.0, 3.07, 12.74], [-1.55, 2.48, 13.63], [1.55, 5.55, 13.63], [-1.55, 4.96, 15.42], [-1.55, 3.07, 15.42], [-3.1, 2.48, 16.32], [0.0, 5.55, 16.32], [-0.0, 4.96, 18.11], [-0.0, 3.07, 18.11], [-1.55, 2.48, 19.0], [1.55, 5.55, 19.0], [-1.57, 4.96, 20.76], [-1.55, 3.06, 20.79], [-3.08, 2.48, 21.7], [-0.04, 5.56, 21.63], [-0.11, 4.92, 23.37], [-0.06, 3.0, 23.48], [-1.54, 2.25, 24.37], [1.46, 5.39, 24.12], [-0.83, 2.7, 48.3], [0.27, 4.39, 48.58], [-0.94, 5.85, 47.68], [-2.83, 2.69, 47.6], [0.64, 1.74, 45.5], [1.82, 3.56, 45.57], [0.62, 5.02, 44.56], [-1.28, 1.89, 44.54], [-0.92, 2.55, 42.51], [0.27, 4.38, 42.51], [-0.92, 5.86, 41.49], [-2.83, 2.73, 41.49], [0.63, 1.72, 39.46], [1.82, 3.56, 39.46], [0.64, 5.04, 38.44], [-1.28, 1.9, 38.44], [-0.92, 2.55, 36.41], [0.27, 4.38, 36.41], [-0.92, 5.86, 35.39], [-2.83, 2.73, 35.39], [0.63, 1.72, 33.36], [1.82, 3.56, 33.36], [0.64, 5.04, 32.33], [-1.28, 1.9, 32.33], [-0.93, 2.57, 30.32], [0.35, 4.35, 30.3], [-0.92, 5.8, 29.38], [-2.9, 2.68, 29.39], [0.4, 1.6, 27.16], [1.46, 3.11, 26.12], [0.47, 5.04, 26.15], [-1.52, 1.96, 26.27], [-7.04, 6.02, 48.3], [-5.93, 7.7, 48.58], [2.16, 4.19, 47.68], [0.27, 1.04, 47.6], [-5.56, 5.05, 45.5], [-4.38, 6.87, 45.57], [-5.58, 8.33, 44.56], [-7.49, 5.2, 44.54], [-7.12, 5.86, 42.51], [-5.93, 7.7, 42.51], [2.19, 4.21, 41.49], [0.27, 1.07, 41.49], [-5.57, 5.04, 39.46], [-4.38, 6.87, 39.46], [-5.57, 8.35, 38.44], [-7.48, 5.22, 38.44], [-7.12, 5.86, 36.41], [-5.93, 7.7, 36.41], [2.19, 4.21, 35.39], [0.27, 1.07, 35.39], [-5.57, 5.04, 33.36], [-4.38, 6.87, 33.36], [-5.57, 8.35, 32.33], [-7.48, 5.22, 32.33], [-7.1, 5.84, 30.27], [-5.91, 7.66, 30.34], [2.27, 4.22, 29.32], [0.3, 1.17, 29.26], [-5.68, 4.88, 26.92], [-4.55, 6.72, 27.25], [-5.86, 8.41, 26.86], [-7.71, 5.03, 25.89], [-3.93, 4.36, 48.3], [-2.83, 6.05, 48.58], [-4.04, 7.51, 47.68], [-5.93, 4.35, 47.6], [-2.46, 3.39, 45.5], [-1.28, 5.22, 45.57], [-2.48, 6.68, 44.56], [-4.38, 3.54, 44.54], [-4.02, 4.21, 42.51], [-2.83, 6.04, 42.51], [-4.02, 7.52, 41.49], [-5.93, 4.39, 41.49], [-2.47, 3.38, 39.46], [-1.28, 5.21, 39.46], [-2.47, 6.69, 38.44], [-4.38, 3.56, 38.44], [-4.02, 4.21, 36.41], [-2.83, 6.04, 36.41], [-4.02, 7.52, 35.39], [-5.93, 4.39, 35.39], [-2.47, 3.38, 33.36], [-1.28, 5.21, 33.36], [-2.47, 6.69, 32.33], [-4.38, 3.56, 32.33], [-4.11, 4.2, 30.29], [-2.86, 5.99, 30.32], [-4.02, 7.47, 29.3], [-5.99, 4.36, 29.11], [-2.69, 3.27, 27.36], [-1.3, 4.97, 27.44], [-2.6, 6.3, 26.46], [-4.58, 3.17, 26.22]], "relaxed_positions_A": [[-6.21, 4.84, 7.61], [-3.1, 8.06, 7.42], [-4.65, 7.48, 8.18], [-4.65, 5.58, 8.24], [-7.76, 4.95, 10.09], [-4.65, 8.04, 10.05], [-6.2, 7.46, 10.94], [-6.2, 5.56, 10.94], [-6.2, 4.96, 12.74], [-3.1, 8.04, 12.74], [-4.65, 7.45, 13.63], [-4.65, 5.55, 13.63], [-7.75, 4.96, 15.42], [-4.65, 8.04, 15.42], [-6.2, 7.45, 16.32], [-6.2, 5.55, 16.32], [-6.2, 4.96, 18.11], [-3.1, 8.04, 18.11], [-4.65, 7.45, 19.0], [-4.65, 5.55, 19.0], [-7.75, 4.96, 20.79], [-4.64, 8.03, 20.8], [-6.21, 7.44, 21.67], [-6.22, 5.56, 21.7], [-6.17, 5.0, 23.52], [-3.06, 8.1, 23.51], [-4.61, 7.37, 24.16], [-4.63, 5.59, 24.34], [-3.1, 4.84, 7.61], [-3.1, 3.09, 7.42], [-4.65, 2.5, 8.18], [-1.55, 5.58, 8.24], [-4.65, 4.95, 10.09], [-4.65, 3.06, 10.05], [-3.1, 7.46, 10.94], [-3.1, 5.56, 10.94], [-3.1, 4.96, 12.74], [-3.1, 3.07, 12.74], [-1.55, 7.45, 13.63], [-1.55, 5.55, 13.63], [-4.65, 4.96, 15.42], [-4.65, 3.07, 15.42], [-3.1, 7.45, 16.32], [-3.1, 5.55, 16.32], [-3.1, 4.96, 18.11], [-3.1, 3.07, 18.11], [-1.55, 7.45, 19.0], [-1.55, 5.55, 19.0], [-4.65, 4.98, 20.81], [-4.64, 3.08, 20.8], [-3.07, 7.46, 21.69], [-3.09, 5.56, 21.7], [-3.05, 5.01, 23.54], [-3.0, 3.11, 23.51], [-4.54, 2.65, 24.4], [-1.54, 5.71, 24.42], [-6.21, 9.81, 7.61], [-6.2, 8.06, 7.42], [1.55, 2.5, 8.18], [-7.76, 5.58, 8.24], [1.55, 4.95, 10.09], [1.55, 3.06, 10.05], [-0.0, 2.49, 10.94], [-0.0, 0.59, 10.94], [-6.2, 9.94, 12.74], [-6.2, 8.04, 12.74], [-7.75, 7.45, 13.63], [-7.75, 5.55, 13.63], [1.55, 4.96, 15.42], [1.55, 3.07, 15.42], [0.0, 2.48, 16.32], [0.0, 0.58, 16.32], [-6.2, 9.94, 18.11], [-6.2, 8.04, 18.11], [-7.75, 7.45, 19.0], [-7.75, 5.55, 19.0], [1.54, 4.97, 20.8], [1.54, 3.07, 20.8], [-0.02, 2.45, 21.69], [0.02, 0.56, 21.69], [-6.24, 9.9, 23.48], [-6.19, 8.02, 23.48], [1.52, 2.52, 24.37], [-7.77, 5.54, 24.44], [-0.0, 4.84, 7.61], [-0.0, 3.09, 7.42], [-1.55, 2.5, 8.18], [1.55, 5.58, 8.24], [-1.55, 4.95, 10.09], [-1.55, 3.06, 10.05], [-3.1, 2.49, 10.94], [-0.0, 5.56, 10.94], [0.0, 4.96, 12.74], [0.0, 3.07, 12.74], [-1.55, 2.48, 13.63], [1.55, 5.55, 13.63], [-1.55, 4.96, 15.42], [-1.55, 3.07, 15.42], [-3.1, 2.48, 16.32], [0.0, 5.55, 16.32], [0.0, 4.96, 18.11], [0.0, 3.07, 18.11], [-1.55, 2.48, 19.0], [1.55, 5.55, 19.0], [-1.57, 4.96, 20.78], [-1.55, 3.06, 20.79], [-3.09, 2.48, 21.71], [-0.04, 5.56, 21.64], [-0.12, 4.92, 23.41], [-0.06, 3.01, 23.48], [-1.54, 2.26, 24.41], [1.46, 5.4, 24.14], [-0.8, 2.72, 48.34], [0.3, 4.41, 48.62], [-0.91, 5.87, 47.71], [-2.8, 2.72, 47.63], [0.67, 1.76, 45.54], [1.85, 3.58, 45.61], [0.65, 5.04, 44.59], [-1.25, 1.91, 44.58], [-0.88, 2.57, 42.55], [0.31, 4.41, 42.55], [-0.88, 5.89, 41.53], [-2.8, 2.75, 41.53], [0.67, 1.74, 39.5], [1.86, 3.58, 39.5], [0.67, 5.06, 38.48], [-1.25, 1.92, 38.48], [-0.88, 2.57, 36.45], [0.31, 4.41, 36.44], [-0.88, 5.89, 35.42], [-2.8, 2.75, 35.42], [0.67, 1.74, 33.39], [1.86, 3.58, 33.39], [0.67, 5.06, 32.37], [-1.25, 1.92, 32.37], [-0.89, 2.6, 30.35], [0.39, 4.37, 30.35], [-0.88, 5.82, 29.42], [-2.86, 2.7, 29.42], [0.46, 1.59, 27.2], [1.5, 3.08, 26.12], [0.57, 5.02, 26.21], [-1.47, 1.96, 26.3], [-7.0, 6.04, 48.34], [-5.9, 7.72, 48.62], [2.2, 4.22, 47.71], [0.3, 1.06, 47.63], [-5.53, 5.07, 45.54], [-4.35, 6.89, 45.61], [-5.55, 8.36, 44.59], [-7.45, 5.22, 44.58], [-7.09, 5.89, 42.55], [-5.9, 7.72, 42.55], [2.22, 4.23, 41.53], [0.31, 1.09, 41.53], [-5.54, 5.06, 39.5], [-4.35, 6.89, 39.5], [-5.54, 8.37, 38.48], [-7.45, 5.24, 38.48], [-7.09, 5.89, 36.45], [-5.9, 7.72, 36.44], [2.22, 4.23, 35.42], [0.31, 1.09, 35.42], [-5.54, 5.06, 33.39], [-4.35, 6.89, 33.39], [-5.54, 8.37, 32.37], [-7.45, 5.24, 32.37], [-7.07, 5.87, 30.3], [-5.86, 7.67, 30.39], [2.31, 4.24, 29.35], [0.33, 1.19, 29.31], [-5.66, 4.88, 26.93], [-4.49, 6.72, 27.27], [-5.84, 8.4, 26.89], [-7.69, 5.0, 25.89], [-3.9, 4.38, 48.34], [-2.8, 6.07, 48.62], [-4.01, 7.53, 47.71], [-5.9, 4.37, 47.63], [-2.43, 3.41, 45.54], [-1.25, 5.24, 45.61], [-2.45, 6.7, 44.59], [-4.35, 3.56, 44.58], [-3.99, 4.23, 42.55], [-2.8, 6.06, 42.55], [-3.98, 7.54, 41.53], [-5.9, 4.41, 41.53], [-2.44, 3.4, 39.5], [-1.25, 5.23, 39.5], [-2.43, 6.71, 38.48], [-4.35, 3.58, 38.48], [-3.99, 4.23, 36.45], [-2.8, 6.06, 36.44], [-3.98, 7.54, 35.42], [-5.9, 4.41, 35.42], [-2.44, 3.4, 33.39], [-1.25, 5.23, 33.39], [-2.43, 6.71, 32.37], [-4.35, 3.58, 32.37], [-4.09, 4.22, 30.31], [-2.82, 6.02, 30.35], [-4.0, 7.49, 29.32], [-5.96, 4.38, 29.14], [-2.64, 3.27, 27.39], [-1.22, 4.96, 27.48], [-2.53, 6.3, 26.51], [-4.54, 3.18, 26.24]], "largest_force_eV_per_A": 0.042}, "notes_on_the_results": {"warnings": ["r²SCAN all but closes InN's gap, so its edges are less sure.", "The joined cell has rearranged, moving an atom of N in InN by 1.3 Å, and another search could end elsewhere."]}, "run_times": ["structure search with the learned potential PET-MAD and D3 (208 atoms): 496 s on 16 vCPUs (AMD EPYC).", "r²SCAN+rVV10 potentials and edges of a bulk crystal in our DFT code, 2 runs (4 atoms): 4 s each on 16 vCPUs (AMD EPYC).", "HSE06 band edges of a bulk crystal in our DFT code, 2 runs (4 atoms): 6 to 8 s each on 16 vCPUs (AMD EPYC, Intel Xeon).", "r²SCAN+rVV10 relaxation of a slab in our DFT code, 3 runs (96 to 208 atoms): 62 to 460 s each on 16 vCPUs (AMD EPYC).", "r²SCAN+rVV10 single point of a slab in our DFT code, 3 runs (96 to 208 atoms): 20 to 174 s each on 16 vCPUs (AMD EPYC, Intel Xeon)."]}